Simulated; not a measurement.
{"series": "Ordered monolayers: R = pentafluorophenyl; bare Cu₂O(111); 2.15 molecules per nm²", "what_changes": "the head", "about": "These values are gathered from the members' own records, and the series may have further members that aren't given here. A pair of members is compared in the methods that have both. The methods disagree on it if two put it in opposite orders, each by more than any stated margin, and it's otherwise too close to tell if one is within that margin. Signs are counted likewise. A percentage is null where the mean size is within the margin. Agreement between methods doesn't show that they're right.", "quantities": [{"quantity": "the energy of the equation, per molecule, in eV", "methods_and_checks": ["Plane-wave PAW DFT in VASP 6.6.1, at 0 K with no vibrations. rev-vdW-DF2 relaxed the structures, and r²SCAN+rVV10, optB88-vdW and BEEF-vdW are single points on those. These calculations missed our marks against measured monolayers, as their changes of work function are off by 69 to 87%, mostly too negative, and their energies are unchecked. A second, harder search of 55 random layers found a packing over 0.1 eV lower for 3 of them, by up to 0.3 eV (16%). It moved their changes of work function, which depend strongly on the packing, by about 0.14 eV (12%) on average, and by up to 1.6 eV."], "members": [{"member": "R–COOH → RCOO* + H*", "note": "Protons moved as it relaxed. In each cell the molecules have given 1 to the face, where by the equation they give 2. The values are of the relaxed structure. One of the face's Cu has moved by 1.4 Å under the layer, and the values include that change of the face.", "rev-vdW-DF2": -1.85, "r²SCAN+rVV10": -2.05, "optB88-vdW": -2.06, "BEEF-vdW": -1.63}, {"member": "R–PO(OH)₂ → RPO₃H* + H*", "note": "A proton has passed between the cell's heads, which hold 0 and 2 acidic H, so the equation gives only their average form. Protons have made water of 1 of the face's own O in each cell, which stays in the layer. One of the face's O has moved by 4.0 Å under the layer, and the values include that change of the face.", "rev-vdW-DF2": -2.54, "r²SCAN+rVV10": -2.84, "optB88-vdW": -2.73, "BEEF-vdW": -2.13}, {"member": "R–SH → RS* + H*", "note": "Protons have made water of 1 of the face's own O in each cell, which stays in the layer. One of the face's O has moved by 4.5 Å under the layer, and the values include that change of the face.", "rev-vdW-DF2": -2.19, "r²SCAN+rVV10": -2.53, "optB88-vdW": -2.33, "BEEF-vdW": -1.81}], "agreement": {"margin": 0.1, "all methods": {"on_each_member's_sign": {"agree": 3, "disagree": 0}, "on_each_pair's_order": {"agree": 3, "disagree": 0}}, "r²SCAN+rVV10 against rev-vdW-DF2": {"on_each_member's_sign": {"agree": 3, "disagree": 0}, "on_each_pair's_order": {"agree": 3, "disagree": 0}, "mean_difference": -0.28, "mean_absolute_difference_as_percent_of_the_mean_size": 12.8, "mean_absolute_difference_in_changes_between_members_as_percent_of_their_mean_size": 20.3}, "optB88-vdW against rev-vdW-DF2": {"on_each_member's_sign": {"agree": 3, "disagree": 0}, "on_each_pair's_order": {"agree": 3, "disagree": 0}, "mean_difference": -0.18, "mean_absolute_difference_as_percent_of_the_mean_size": 8.2, "mean_absolute_difference_in_changes_between_members_as_percent_of_their_mean_size": 10.1}, "BEEF-vdW against rev-vdW-DF2": {"on_each_member's_sign": {"agree": 3, "disagree": 0}, "on_each_pair's_order": {"agree": 3, "disagree": 0}, "mean_difference": 0.337, "mean_absolute_difference_as_percent_of_the_mean_size": 15.3, "mean_absolute_difference_in_changes_between_members_as_percent_of_their_mean_size": 27.5}}}, {"quantity": "the change of work function, in eV", "methods_and_checks": ["Plane-wave PAW DFT in VASP 6.6.1, at 0 K with no vibrations. rev-vdW-DF2 relaxed the structures, and r²SCAN+rVV10, optB88-vdW and BEEF-vdW are single points on those. These calculations missed our marks against measured monolayers, as their changes of work function are off by 69 to 87%, mostly too negative, and their energies are unchecked. A second, harder search of 55 random layers found a packing over 0.1 eV lower for 3 of them, by up to 0.3 eV (16%). It moved their changes of work function, which depend strongly on the packing, by about 0.14 eV (12%) on average, and by up to 1.6 eV."], "members": [{"member": "R–COOH → RCOO* + H*", "note": "Protons moved as it relaxed. In each cell the molecules have given 1 to the face, where by the equation they give 2. The values are of the relaxed structure. One of the face's Cu has moved by 1.4 Å under the layer, and the values include that change of the face.", "rev-vdW-DF2": 0.15, "r²SCAN+rVV10": 0.11, "optB88-vdW": 0.16, "BEEF-vdW": 0.25}, {"member": "R–PO(OH)₂ → RPO₃H* + H*", "note": "A proton has passed between the cell's heads, which hold 0 and 2 acidic H, so the equation gives only their average form. Protons have made water of 1 of the face's own O in each cell, which stays in the layer. One of the face's O has moved by 4.0 Å under the layer, and the values include that change of the face.", "rev-vdW-DF2": 0.62, "r²SCAN+rVV10": 0.62, "optB88-vdW": 0.63, "BEEF-vdW": 0.76}, {"member": "R–SH → RS* + H*", "note": "Protons have made water of 1 of the face's own O in each cell, which stays in the layer. One of the face's O has moved by 4.5 Å under the layer, and the values include that change of the face.", "rev-vdW-DF2": 0.05, "r²SCAN+rVV10": 0.06, "optB88-vdW": 0.06, "BEEF-vdW": 0.19}], "agreement": {"margin": 0.3, "all methods": {"on_each_member's_sign": {"agree": 1, "disagree": 0, "too_close_to_tell": 2}, "on_each_pair's_order": {"agree": 2, "disagree": 0, "too_close_to_tell": 1}}, "r²SCAN+rVV10 against rev-vdW-DF2": {"on_each_member's_sign": {"agree": 1, "disagree": 0, "too_close_to_tell": 2}, "on_each_pair's_order": {"agree": 2, "disagree": 0, "too_close_to_tell": 1}, "mean_difference": -0.01, "mean_absolute_difference_as_percent_of_the_mean_size": null, "mean_absolute_difference_in_changes_between_members_as_percent_of_their_mean_size": 8.8}, "optB88-vdW against rev-vdW-DF2": {"on_each_member's_sign": {"agree": 1, "disagree": 0, "too_close_to_tell": 2}, "on_each_pair's_order": {"agree": 2, "disagree": 0, "too_close_to_tell": 1}, "mean_difference": 0.01, "mean_absolute_difference_as_percent_of_the_mean_size": null, "mean_absolute_difference_in_changes_between_members_as_percent_of_their_mean_size": 0.0}, "BEEF-vdW against rev-vdW-DF2": {"on_each_member's_sign": {"agree": 1, "disagree": 0, "too_close_to_tell": 2}, "on_each_pair's_order": {"agree": 2, "disagree": 0, "too_close_to_tell": 1}, "mean_difference": 0.127, "mean_absolute_difference_as_percent_of_the_mean_size": null, "mean_absolute_difference_in_changes_between_members_as_percent_of_their_mean_size": 7.0}}}]}